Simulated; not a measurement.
{"material": "F-43m YNiSb(110) on Im-3 IrAs₃(110)", "family": "junctions of semiconductors and insulators", "design": {"substrate": "IrAs3", "film": "YNiSb", "fit": 1}, "method": "One abrupt interface between two stoichiometric slabs in vacuum, at 0 K, with the film strained to the substrate. Indices are on the axes of each space group's standard setting. Each crystal was relaxed beforehand in r²SCAN+rVV10 in VASP. The learned potential PET-MAD ranked its faces and endings, and with D3 chose the arrangement, and but for magnetic metals and some other magnets set the film's thinning and inner displacements and each slab's far face, which DFT holds as they are. r²SCAN+rVV10 in our DFT code (PAW, 480 eV, dipole correction) relaxed up to 6 Å on each side of the interface, and the same atoms of each slab alone, for up to three pairs of endings. The values are those of the pair with the highest work of separation less the cost of its two cuts, which is the potential's less what the bare slabs gain in DFT. Band edges are those of the unstrained bulk crystals in HSE06, plus any spin–orbit shift from r²SCAN in VASP, lined up by the atoms' potentials in each slab's middle, and followed to the interface along any field there.", "check_against_measurements": {"summary": "The valence offsets were compared with published measurements on 103 pairs, whatever face was measured, and the conduction offsets on 40, many of them derived from measured gaps. They were 0.91 and 0.93 eV off (root mean square). Half of the valence offsets were within 0.38 eV, but 19 missed by over 1 eV, and the worst by 3.9 eV. Sorted afterwards, those with a face that is said to be made neutral by a partly filled plane, or with a warning of a field, did no better than predicting no change, and those with a gap of over 6 eV were about 1.2 eV off. The work and the dipole are unchecked. About a fifth of the library was added after this comparison: most of its magnets, ordered alloys and semimetals, every crystal of over 24 atoms, and those with Pr, Nd or a noble gas.", "properties": {"valence offset": {"bar": "missed, with a mean error in a change of 0.92 eV, against a bar of 0.35 and 1.76 for predicting no change", "least_change_taken_as_resolved": "0.95 eV"}, "conduction offset": {"bar": "missed, with a mean error in a change of 0.70 eV, against a bar of 0.35 and 1.42 for predicting no change", "least_change_taken_as_resolved": "0.95 eV"}}}, "known_limit": "Our DFT code often warns that a k-mesh, which is shifted off Γ, lacks the crystal's symmetry. For 107 bulk crystals with that warning, the HSE06 gaps were within 0.1 eV of VASP's. Its effect on the slabs is untested.", "warnings": ["Nothing tests how far the two crystals would react in time, or whether this interface could be grown. Other faces, endings or oxygen contents can give very different values."], "caution": "Some of these results are doubtful; see the notes after them.", "substrate": {"formula": "IrAs3", "space_group": "Im-3", "lattice_lengths_A": [8.492, 8.492, 8.492], "face": "(110)", "cells_in_the_ending": 1, "outer_planes_before_relaxing": "Ir, As₂ at 0.9 Å, As at 1.2 Å, As₂ at 2.1 Å (the cut goes through a plane of Ir₂, and leaves it partly filled, with Ir)", "on_the_relaxed_bare_face": "each element's outermost atom lies at a depth of 0.0 Å for Ir and 0.5 Å for As", "hse06_gap_eV": 0.73, "r2scan_rvv10_gap_without_spin_orbit_coupling_eV": 0.4, "spin_orbit_coupling_included": true, "bare_ionisation_energy_eV": 4.09, "bare_electron_affinity_eV": 3.36}, "film": {"formula": "YNiSb", "space_group": "F-43m", "lattice_lengths_A": [6.312, 6.312, 6.312], "face": "(110)", "cells_in_the_ending": 1, "outer_planes_before_relaxing": "YNiSb, YNiSb at 2.2 Å", "on_the_relaxed_bare_face": "each element's outermost atom lies at a depth of 0.0 Å for Sb, 0.1 Å for Y and 0.3 Å for Ni", "note": "The lattice lengths are the unstrained crystal's, and the bare levels the strained film's.", "hse06_gap_eV": 0.4, "r2scan_rvv10_gap_without_spin_orbit_coupling_eV": 0.4, "spin_orbit_coupling_included": true, "bare_ionisation_energy_eV": 3.72, "bare_electron_affinity_eV": 3.32}, "fit": "2 cells of YNiSb(110) on 1 of IrAs₃(110), with [1-1-2] along [1-1-1], in 51.0 Å² and 124 atoms; the film is strained by −4.9% and −4.9% in the plane and +3.4% along its normal", "values": {"valence_offset_eV": -0.47, "conduction_offset_eV": -0.8, "work_of_separation_J_per_m2": 2.37, "shortest_distance_across_A": 2.29, "interface_dipole_eV": -0.85, "alignment": "a broken gap (type III), with the lower conduction edge in YNiSb and the higher valence edge in IrAs₃"}, "standard_errors": {"valence_offset_eV": 0.2, "conduction_offset_eV": 0.2, "interface_dipole_eV": 0.2}, "definitions": {"valence_offset_eV": "The film's valence edge less the substrate's.", "conduction_offset_eV": "The film's conduction edge less the substrate's.", "work_of_separation_J_per_m2": "The energy to part the interface into two relaxed slabs, with the film still strained.", "shortest_distance_across_A": "The shortest distance between an atom of the substrate and one of the film.", "interface_dipole_eV": "How far joining raises the film's levels against the substrate's, from where a common vacuum level puts them.", "standard_errors": "Rough allowances for tied endings, a field in a slab, charge in r²SCAN's bands or a semimetal's gap on the k-mesh. They aren't statistical, and leave out the method's own error."}, "search": ["the learned potential PET-MAD, with D3's dispersion, relaxed 32 placings of 2 pairs of endings, and has a work of separation of 2.50 J/m² for this one", "IrAs₃ ends, before relaxing and in one cell of its face, in Ir, As₂ at 0.9 Å, As at 1.2 Å, As₂ at 2.1 Å (the cut goes through a plane of Ir₂, and leaves it partly filled, with Ir)", "YNiSb ends, before relaxing and in one cell of its face, in YNiSb, YNiSb at 2.2 Å"], "other_endings": ["in the same DFT with IrAs₃ ending in IrAs, As₂ at 0.9 Å, As at 1.8 Å, As₂ at 2.1 Å (the cut goes through a plane of Ir₂As₂, and leaves it partly filled, with IrAs), which ranks 0.18 J/m² behind: valence offset −0.56 eV, conduction offset −0.88 eV, dipole −1.51 eV and work of separation 2.33 J/m², with a bare ionisation energy of 4.67 eV for IrAs₃ and Ni–As nearest across (its joined cell's furthest atom, of As, moved 1.97 Å; less sure, for charge in r²SCAN's own bands, states deep in a bare slab's gap, a rearranged joined cell and a rearranged bare slab)"], "bonding": "shortest distance across 2.29 Å (Ni–As, the film's atom first); contacts within 1.17 times their covalent radii and 0.7 Å of both atoms' shortest: Ni–As 3.9 per nm² at 2.29–2.40 Å, Ni–Ir 2.0 per nm² at 2.67 Å, Y–As 7.8 per nm² at 2.74–3.04 Å, Sb–Ir 3.9 per nm² at 2.77–2.82 Å, Y–Ir 3.9 per nm² at 3.13–3.37 Å", "structure": {"cell_A": [[7.355, 0.0, 0.0], [-2.452, 6.934, 0.0], [0.0, 0.0, 60.48]], "symbols": "Ir As As As As As As Ir Ir As As As As As As Ir Ir As As As As As As Ir Ir As As As As As As Ir Ir As As As As As As Ir Ir As As As As As As Ir Ir As As As As As As Ir Ir As As As As As As Ir Y Ni Sb Y Ni Sb Y Ni Sb Y Ni Sb Y Ni Sb Y Ni Sb Y Ni Sb Y Ni Sb Y Ni Sb Y Ni Sb Y Ni Sb Y Ni Sb Y Ni Sb Y Ni Sb Y Ni Sb Y Ni Sb Y Ni Sb Y Ni Sb Y Ni Sb Y Ni Sb", "substrate_atoms": 64, "positions_from_the_learned_potential_A": [[3.69, 0.1, 7.29], [2.46, 2.02, 7.81], [4.21, 3.75, 7.87], [0.09, 5.17, 8.13], [4.98, 0.22, 9.19], [6.2, 2.35, 9.12], [-1.4, 6.21, 9.87], [3.73, 5.16, 9.96], [1.21, 1.76, 9.94], [1.5, 4.18, 10.01], [4.82, 3.27, 10.97], [3.38, 1.27, 10.92], [0.05, 5.17, 11.74], [0.03, 1.56, 12.09], [3.46, 6.38, 12.1], [-1.23, 3.47, 12.98], [3.68, 0.0, 12.98], [4.87, 5.38, 13.85], [1.46, 0.55, 13.85], [4.87, 1.76, 14.2], [0.03, 3.67, 15.07], [1.46, 5.68, 15.07], [3.44, 2.76, 15.94], [1.23, 1.73, 15.98], [3.68, 5.2, 15.98], [6.36, 0.7, 16.03], [-0.03, 6.74, 16.9], [-1.46, 4.72, 16.9], [4.94, 1.71, 17.77], [2.49, 5.03, 18.11], [0.99, 2.91, 18.11], [3.68, 0.0, 18.99], [-1.23, 3.47, 18.99], [2.42, 1.91, 19.86], [3.91, 4.02, 19.86], [-0.03, 5.22, 20.2], [4.94, 0.2, 21.08], [6.36, 2.21, 21.08], [-1.46, 6.23, 21.95], [3.68, 5.2, 21.99], [1.23, 1.73, 21.99], [1.46, 4.17, 22.03], [4.87, 3.27, 22.9], [3.44, 1.25, 22.9], [0.03, 5.18, 23.78], [0.03, 1.56, 24.12], [3.44, 6.38, 24.12], [-1.23, 3.47, 24.99], [3.68, 0.0, 24.99], [4.87, 5.37, 25.85], [1.46, 0.54, 25.87], [4.82, 1.79, 26.17], [0.07, 3.65, 27.07], [1.46, 5.69, 27.09], [3.36, 2.81, 27.9], [1.2, 1.69, 28.0], [3.7, 5.24, 27.99], [6.32, 0.74, 27.96], [0.09, 6.73, 28.94], [-1.38, 4.74, 28.83], [4.81, 1.7, 29.64], [2.93, 5.26, 30.3], [0.69, 2.44, 30.31], [5.85, 3.51, 30.89], [2.75, 0.6, 53.14], [5.31, 1.39, 52.91], [2.77, 5.78, 53.19], [6.46, 0.58, 50.78], [1.61, 1.41, 50.79], [4.02, 2.3, 50.8], [2.77, 0.58, 48.49], [5.26, 1.42, 48.49], [2.8, 5.77, 48.49], [6.45, 0.58, 46.18], [1.59, 1.42, 46.18], [4.03, 2.3, 46.18], [2.77, 0.58, 43.87], [5.26, 1.42, 43.87], [2.8, 5.77, 43.87], [6.45, 0.58, 41.56], [1.59, 1.42, 41.56], [4.03, 2.3, 41.56], [2.77, 0.58, 39.26], [5.26, 1.42, 39.26], [2.8, 5.77, 39.25], [6.45, 0.58, 36.95], [1.58, 1.42, 36.97], [4.03, 2.29, 36.96], [2.74, 0.56, 34.65], [5.24, 1.43, 34.66], [2.8, 5.8, 34.62], [6.29, 0.7, 32.12], [1.55, 1.44, 32.25], [3.9, 2.41, 32.56], [5.2, 4.07, 53.14], [0.4, 4.86, 52.91], [0.32, 2.32, 53.19], [1.56, 4.05, 50.78], [4.06, 4.88, 50.79], [-0.88, 5.77, 50.8], [5.23, 4.05, 48.49], [0.36, 4.89, 48.49], [0.35, 2.3, 48.49], [1.55, 4.05, 46.18], [4.04, 4.89, 46.18], [-0.88, 5.77, 46.18], [5.23, 4.05, 43.87], [0.36, 4.89, 43.87], [0.35, 2.3, 43.87], [1.55, 4.05, 41.56], [4.04, 4.89, 41.56], [-0.88, 5.77, 41.56], [5.23, 4.05, 39.26], [0.36, 4.89, 39.26], [0.35, 2.3, 39.25], [1.56, 4.05, 36.95], [4.04, 4.89, 36.98], [-0.87, 5.77, 36.99], [5.24, 4.08, 34.69], [0.36, 4.9, 34.74], [0.32, 2.28, 34.64], [1.37, 4.15, 32.35], [4.0, 4.92, 32.3], [-1.01, 5.84, 32.35]], "relaxed_positions_A": [[3.69, 0.1, 7.29], [2.46, 2.02, 7.81], [4.21, 3.75, 7.87], [0.09, 5.17, 8.13], [4.98, 0.22, 9.19], [6.2, 2.35, 9.12], [-1.4, 6.21, 9.87], [3.73, 5.16, 9.96], [1.21, 1.76, 9.94], [1.5, 4.18, 10.01], [4.82, 3.27, 10.97], [3.38, 1.27, 10.92], [0.05, 5.17, 11.74], [0.03, 1.56, 12.09], [3.46, 6.38, 12.1], [-1.23, 3.47, 12.98], [3.68, 0.0, 12.98], [4.87, 5.38, 13.85], [1.46, 0.55, 13.85], [4.87, 1.76, 14.2], [0.03, 3.67, 15.07], [1.46, 5.68, 15.07], [3.44, 2.76, 15.94], [1.23, 1.73, 15.98], [3.68, 5.2, 15.98], [6.36, 0.7, 16.03], [-0.03, 6.74, 16.9], [-1.46, 4.72, 16.9], [4.94, 1.71, 17.77], [2.49, 5.03, 18.11], [0.99, 2.91, 18.11], [3.68, 0.0, 18.99], [-1.23, 3.47, 18.99], [2.42, 1.91, 19.86], [3.91, 4.02, 19.86], [-0.03, 5.22, 20.2], [4.94, 0.2, 21.08], [6.36, 2.21, 21.08], [-1.46, 6.23, 21.95], [3.68, 5.2, 21.99], [1.23, 1.73, 21.99], [1.46, 4.17, 22.03], [4.87, 3.27, 22.9], [3.44, 1.25, 22.9], [0.03, 5.18, 23.78], [0.03, 1.56, 24.12], [3.44, 6.38, 24.12], [-1.23, 3.47, 24.99], [3.68, 0.0, 24.99], [4.87, 5.37, 25.86], [1.46, 0.55, 25.88], [4.82, 1.79, 26.19], [0.07, 3.65, 27.06], [1.47, 5.68, 27.1], [3.37, 2.8, 27.95], [1.19, 1.7, 28.01], [3.71, 5.23, 28.0], [6.32, 0.74, 27.98], [0.06, 6.74, 28.96], [-1.37, 4.74, 28.82], [4.8, 1.66, 29.72], [3.1, 5.26, 30.37], [0.74, 2.48, 30.34], [5.83, 3.54, 30.9], [2.82, 0.59, 53.2], [5.38, 1.38, 52.98], [2.84, 5.77, 53.25], [6.53, 0.56, 50.85], [1.68, 1.4, 50.86], [4.09, 2.29, 50.87], [2.85, 0.57, 48.56], [5.34, 1.41, 48.56], [2.87, 5.75, 48.56], [6.52, 0.57, 46.25], [1.66, 1.41, 46.25], [4.1, 2.28, 46.25], [2.85, 0.57, 43.94], [5.34, 1.41, 43.94], [2.87, 5.75, 43.94], [6.52, 0.57, 41.63], [1.66, 1.41, 41.63], [4.1, 2.28, 41.63], [2.85, 0.57, 39.32], [5.34, 1.41, 39.32], [2.87, 5.75, 39.32], [6.53, 0.57, 37.01], [1.66, 1.4, 37.02], [4.11, 2.27, 37.01], [2.82, 0.54, 34.72], [5.32, 1.41, 34.69], [2.89, 5.78, 34.67], [6.39, 0.72, 32.13], [1.65, 1.44, 32.3], [3.96, 2.4, 32.6], [5.27, 4.05, 53.2], [0.47, 4.84, 52.98], [0.39, 2.3, 53.25], [1.63, 4.03, 50.85], [4.13, 4.86, 50.86], [-0.81, 5.75, 50.87], [5.3, 4.04, 48.56], [0.43, 4.88, 48.56], [0.42, 2.28, 48.56], [1.62, 4.04, 46.25], [4.11, 4.88, 46.25], [-0.8, 5.75, 46.25], [5.3, 4.04, 43.94], [0.43, 4.88, 43.94], [0.42, 2.28, 43.94], [1.62, 4.04, 41.63], [4.11, 4.88, 41.63], [-0.8, 5.75, 41.63], [5.3, 4.04, 39.32], [0.43, 4.88, 39.32], [0.42, 2.28, 39.32], [1.63, 4.03, 37.02], [4.12, 4.88, 37.02], [-0.79, 5.75, 37.05], [5.34, 4.06, 34.75], [0.44, 4.89, 34.81], [0.41, 2.27, 34.68], [1.43, 4.15, 32.4], [4.1, 4.91, 32.4], [-0.91, 5.84, 32.41]], "largest_force_eV_per_A": 0.051}, "notes_on_the_results": {"warnings": ["Alone, the slab of IrAs₃ has states deep in its gap, as a face that isn't fully reconstructed does. Its bare levels, the dipole and the work may therefore be far from a real surface's, and so may the line-up where the crystals hardly bond.", "In the slab of YNiSb, the elements' potentials have shifted from the bulk's by amounts that differ by 0.47 eV, and their mean places its edges.", "Alone, the slab of YNiSb has states deep in its gap, as a face that isn't fully reconstructed does. Its bare levels, the dipole and the work may therefore be far from a real surface's, and so may the line-up where the crystals hardly bond.", "In r²SCAN's narrower gaps the two crystals' bands overlap, so charge that passes between them may make the offsets too small.", "The crystals have begun to react or mix, and the values include that. These atoms have lost at least half of their shortest bonds to their own crystal, and are bonded to the other: 1 As of IrAs₃ (from As to Ni)."]}, "run_times": ["structure search with the learned potential PET-MAD and D3 (124 atoms): 317 s on 16 vCPUs (AMD EPYC).", "r²SCAN+rVV10 potentials and edges of a bulk crystal in our DFT code, 2 runs (3 to 16 atoms): 7 s each on 16 vCPUs (AMD EPYC, Intel Xeon).", "HSE06 band edges of a bulk crystal in our DFT code, 2 runs (3 to 16 atoms): 7 to 31 s each on 16 vCPUs (AMD EPYC).", "r²SCAN+rVV10 relaxation of a slab in our DFT code, 6 runs (60 to 124 atoms): 56 to 920 s each on 16 vCPUs (AMD EPYC, Intel Xeon).", "r²SCAN+rVV10 single point of a slab in our DFT code, 5 runs (60 to 124 atoms): 93 to 697 s each on 16 vCPUs (AMD EPYC, Intel Xeon)."]}